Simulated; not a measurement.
{"series": "Wet etching by HF₂⁻ with NH₄⁺, with 3 further water molecules: Si(OSiH₃)–OSiH₃, with OH or F on the centre", "what_changes": "the number of F groups on the centre", "about": "These values are gathered from the members' own records, and the series may have further members that aren't given here. A pair of members is compared in the methods that have both. The methods disagree on it if two put it in opposite orders, each by more than any stated margin, and it's otherwise too close to tell if one is within that margin. Signs are counted likewise. A percentage is null where the mean size is within the margin. Agreement between methods doesn't show that they're right.", "quantities": [{"quantity": "the free-energy barrier at 25 °C, in kJ/mol, as the largest rise from the separate reactants, their complex or an intermediate", "methods_and_checks": ["Each cluster is a free molecule, whose name gives the bond that breaks after a dash, or as atoms 1 and 2 of its SMILES, and one step's rate isn't a film's etch rate. The functionals' values are def2-TZVPD single points by PySCF 2.15.1, in SMD water unless another continuum is named, on B3LYP-D4's structures, which a learned potential proposed, and with B3LYP-D4's vibrations. Any CCSD(T) is Psi4 1.11's DLPNO, with MP2's correction to the basis limit and ωB97M-V's solvation. The separate reactants are the cluster alone, and the etchant with its waters, each at 1 mol/L but for water, which is pure. Every method's barrier is along the path whose top is the lowest found by ωB97M-V, though it may start from a minimum beside that path, and every method's highest free energy is on that same path, which needn't be the lowest by the other methods. These calculations missed their check against measurements. ωB97M-V's barriers are 13 kJ/mol (17%) off on average for molecules in water, and order 49 of 53 clearly different pairs rightly, but its differences are about as far off as the measured ones are large. Against films' etch rates it's 27 kJ/mol (30%) off for Si, Ge and their compounds, and 44 (54%) too low for metals' oxides. It orders only 24 of 35 clear pairs of films rightly, and wrongly makes nitride faster than silica in dilute HF, and Ge slower than Si in H₂O₂.", "The etchant's parts start together, and the cost of bringing them together from a dilute bath is left out."], "members": [{"member": "Si(OSiH₃)(OH)F–OSiH₃", "note": "Associative. Its zero leaves out the coming together of HF₂⁻ and NH₄⁺ from a dilute bath, whose free energy is +11 kJ/mol by ωB97M-V at 1 mol/L, from three waters round each. Its record lists a doubt.", "ωB97M-V": 40.9, "PBE0-D3(BJ)": 44.8, "r²SCAN-D4": 35.6, "LC-ωPBE-D3(BJ)": 46.0, "ωB97M-V in C-PCM": 42.5}, {"member": "Si(OSiH₃)F₂–OSiH₃", "note": "Associative. Its zero leaves out the coming together of HF₂⁻ and NH₄⁺ from a dilute bath, whose free energy is +11 kJ/mol by ωB97M-V at 1 mol/L, from three waters round each.", "ωB97M-V": 27.8, "PBE0-D3(BJ)": 41.8, "r²SCAN-D4": 20.7, "LC-ωPBE-D3(BJ)": 36.9, "ωB97M-V in C-PCM": 41.4}], "agreement": {"margin": 4.0, "all methods": {"on_each_member's_sign": {"agree": 2, "disagree": 0}, "on_each_pair's_order": {"agree": 0, "disagree": 0, "too_close_to_tell": 1}}, "PBE0-D3(BJ) against ωB97M-V": {"on_each_member's_sign": {"agree": 2, "disagree": 0}, "on_each_pair's_order": {"agree": 0, "disagree": 0, "too_close_to_tell": 1}, "mean_difference": 8.95, "mean_absolute_difference_as_percent_of_the_mean_size": 26.1, "mean_absolute_difference_in_changes_between_members_as_percent_of_their_mean_size": 77.1}, "r²SCAN-D4 against ωB97M-V": {"on_each_member's_sign": {"agree": 2, "disagree": 0}, "on_each_pair's_order": {"agree": 1, "disagree": 0}, "mean_difference": -6.2, "mean_absolute_difference_as_percent_of_the_mean_size": 18.0, "mean_absolute_difference_in_changes_between_members_as_percent_of_their_mean_size": 13.7}, "LC-ωPBE-D3(BJ) against ωB97M-V": {"on_each_member's_sign": {"agree": 2, "disagree": 0}, "on_each_pair's_order": {"agree": 1, "disagree": 0}, "mean_difference": 7.1, "mean_absolute_difference_as_percent_of_the_mean_size": 20.7, "mean_absolute_difference_in_changes_between_members_as_percent_of_their_mean_size": 30.5}, "ωB97M-V in C-PCM against ωB97M-V": {"on_each_member's_sign": {"agree": 2, "disagree": 0}, "on_each_pair's_order": {"agree": 0, "disagree": 0, "too_close_to_tell": 1}, "mean_difference": 7.6, "mean_absolute_difference_as_percent_of_the_mean_size": 22.1, "mean_absolute_difference_in_changes_between_members_as_percent_of_their_mean_size": 91.6}}}, {"quantity": "the path's highest free energy above the separate reactants at 25 °C, in kJ/mol", "methods_and_checks": ["Each cluster is a free molecule, whose name gives the bond that breaks after a dash, or as atoms 1 and 2 of its SMILES, and one step's rate isn't a film's etch rate. The functionals' values are def2-TZVPD single points by PySCF 2.15.1, in SMD water unless another continuum is named, on B3LYP-D4's structures, which a learned potential proposed, and with B3LYP-D4's vibrations. Any CCSD(T) is Psi4 1.11's DLPNO, with MP2's correction to the basis limit and ωB97M-V's solvation. The separate reactants are the cluster alone, and the etchant with its waters, each at 1 mol/L but for water, which is pure. Every method's barrier is along the path whose top is the lowest found by ωB97M-V, though it may start from a minimum beside that path, and every method's highest free energy is on that same path, which needn't be the lowest by the other methods. These calculations missed their check against measurements. ωB97M-V's barriers are 13 kJ/mol (17%) off on average for molecules in water, and order 49 of 53 clearly different pairs rightly, but its differences are about as far off as the measured ones are large. Against films' etch rates it's 27 kJ/mol (30%) off for Si, Ge and their compounds, and 44 (54%) too low for metals' oxides. It orders only 24 of 35 clear pairs of films rightly, and wrongly makes nitride faster than silica in dilute HF, and Ge slower than Si in H₂O₂.", "The etchant's parts start together, and the cost of bringing them together from a dilute bath is left out."], "members": [{"member": "Si(OSiH₃)(OH)F–OSiH₃", "ωB97M-V": 40.9, "PBE0-D3(BJ)": 44.8, "r²SCAN-D4": 35.6, "LC-ωPBE-D3(BJ)": 46.0, "ωB97M-V in C-PCM": 42.5}, {"member": "Si(OSiH₃)F₂–OSiH₃", "ωB97M-V": 27.8, "PBE0-D3(BJ)": 41.8, "r²SCAN-D4": 20.7, "LC-ωPBE-D3(BJ)": 36.9, "ωB97M-V in C-PCM": 41.4}], "agreement": {"margin": 4.0, "all methods": {"on_each_member's_sign": {"agree": 2, "disagree": 0}, "on_each_pair's_order": {"agree": 0, "disagree": 0, "too_close_to_tell": 1}}, "PBE0-D3(BJ) against ωB97M-V": {"on_each_member's_sign": {"agree": 2, "disagree": 0}, "on_each_pair's_order": {"agree": 0, "disagree": 0, "too_close_to_tell": 1}, "mean_difference": 8.95, "mean_absolute_difference_as_percent_of_the_mean_size": 26.1, "mean_absolute_difference_in_changes_between_members_as_percent_of_their_mean_size": 77.1}, "r²SCAN-D4 against ωB97M-V": {"on_each_member's_sign": {"agree": 2, "disagree": 0}, "on_each_pair's_order": {"agree": 1, "disagree": 0}, "mean_difference": -6.2, "mean_absolute_difference_as_percent_of_the_mean_size": 18.0, "mean_absolute_difference_in_changes_between_members_as_percent_of_their_mean_size": 13.7}, "LC-ωPBE-D3(BJ) against ωB97M-V": {"on_each_member's_sign": {"agree": 2, "disagree": 0}, "on_each_pair's_order": {"agree": 1, "disagree": 0}, "mean_difference": 7.1, "mean_absolute_difference_as_percent_of_the_mean_size": 20.7, "mean_absolute_difference_in_changes_between_members_as_percent_of_their_mean_size": 30.5}, "ωB97M-V in C-PCM against ωB97M-V": {"on_each_member's_sign": {"agree": 2, "disagree": 0}, "on_each_pair's_order": {"agree": 0, "disagree": 0, "too_close_to_tell": 1}, "mean_difference": 7.6, "mean_absolute_difference_as_percent_of_the_mean_size": 22.1, "mean_absolute_difference_in_changes_between_members_as_percent_of_their_mean_size": 91.6}}}]}